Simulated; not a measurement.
{"material": "amorphous As₃₉Ge₁₇Te₃₉.₂Se₄.₈", "family": "chalcogenide glasses", "design": {"Ge": 17, "As": 39, "Sb": 0, "Si": 0, "Ga": 0, "chalcogens": {"Te": 89, "Se": 11}}, "nominal_atomic_percent": {"As": 39, "Ge": 17, "Te": 39.16, "Se": 4.84}, "method": "One small cell of this glass, which a learned potential quenched from the melt. r²SCAN-D3 in the DFT code relaxed the atoms without spin, in a cell whose volume the potential had set, and HSE06 was run on the result. A gap lies between a cell's highest filled and lowest empty levels at Γ. The gap without tail states leaves about four orbitals per hundred atoms out of each band. The formation energy is from the elements' crystals, with no correction. The quench is many orders of magnitude faster than any real melt's, and the glass has no hydrogen or pores, so a deposited film may be denser or lighter. This composition may crystallise or unmix when it is really melted. In tests r²SCAN-D3 lowered the potential's resting cells by 20 to 75 meV/atom, so the potential's structures are approximate.", "check_against_measurements": "None of these values has been checked against measurements.", "atoms_in_the_cell": {"As": 32, "Ge": 14, "Se": 4, "Te": 32}, "shows_crystalline_order": false, "formation_energy_ev_per_atom": 0.071, "r2scan_gap_ev": 0.594, "r2scan_gap_without_tail_states_ev": 1.143, "hse06_gap_ev": 0.777, "hse06_gap_without_tail_states_ev": 1.513, "relaxation": {"converged": true, "steps": 12, "energy_change_ev": -1.916, "largest_force_left_ev_per_angstrom": 0.053}, "structure_from_the_learned_potential": {"cubic_cell_side_angstrom": 13.718, "positions_angstrom": {"As": [[7.16, 4.362, 9.83], [2.532, 9.705, 10.342], [3.579, 11.45, 11.811], [6.26, 7.166, 2.638], [0.888, 13.197, 13.144], [13.318, 11.18, 12.488], [11.784, 1.335, 10.664], [12.162, 13.145, 7.511], [2.069, 5.874, 10.192], [7.482, 6.301, 8.304], [6.678, 5.802, 13.161], [8.457, 4.33, 4.358], [11.553, 12.758, 9.882], [1.099, 9.481, 13.531], [4.641, 10.353, 1.801], [9.085, 12.7, 10.356], [8.05, 12.384, 7.0], [7.238, 3.378, 6.323], [1.942, 13.178, 10.902], [1.199, 10.695, 6.924], [4.803, 8.833, 3.781], [0.57, 11.24, 10.161], [5.851, 5.463, 6.59], [4.979, 12.451, 3.085], [13.355, 3.426, 13.066], [3.375, 10.098, 8.002], [12.68, 12.06, 2.238], [9.917, 3.31, 12.682], [5.813, 1.89, 4.919], [6.411, 10.119, 5.239], [5.34, 5.621, 11.031], [12.704, 4.088, 1.601]], "Ge": [[13.293, 6.719, 7.899], [8.557, 5.099, 11.719], [11.431, 1.791, 6.844], [12.105, 5.119, 6.411], [7.969, 7.907, 13.181], [12.776, 1.05, 12.906], [12.378, 8.731, 5.238], [10.307, 12.575, 6.004], [1.989, 3.665, 0.035], [12.107, 1.74, 3.249], [7.189, 6.413, 4.763], [7.581, 1.151, 1.586], [2.396, 3.379, 10.087], [0.45, 6.209, 1.549]], "Se": [[12.089, 8.779, 7.611], [2.114, 6.04, 13.519], [10.087, 1.053, 4.851], [0.024, 13.637, 3.672]], "Te": [[6.914, 10.185, 12.573], [3.462, 2.739, 5.76], [10.157, 4.603, 1.259], [13.485, 3.017, 5.64], [3.672, 2.462, 12.199], [1.917, 5.824, 3.691], [2.173, 6.47, 7.621], [5.837, 7.82, 9.685], [4.275, 2.582, 8.432], [13.164, 6.131, 10.42], [2.161, 12.875, 5.811], [9.322, 11.409, 12.944], [9.897, 7.307, 11.503], [7.486, 11.817, 3.491], [7.699, 1.916, 12.725], [8.563, 8.262, 1.969], [0.334, 1.846, 9.361], [2.077, 10.867, 1.839], [8.424, 8.492, 5.75], [6.439, 3.422, 2.826], [5.146, 0.18, 0.932], [8.292, 0.823, 8.456], [4.156, 12.612, 7.941], [12.813, 8.395, 1.181], [11.4, 6.462, 4.283], [10.99, 10.817, 4.09], [11.038, 0.231, 1.02], [8.805, 10.638, 8.77], [2.413, 3.244, 2.596], [10.258, 4.013, 7.863], [5.594, 12.423, 10.489], [1.27, 8.938, 4.917]]}}, "structure_relaxed_by_dft": {"cubic_cell_side_angstrom": 13.718, "positions_angstrom": {"As": [[7.19, 4.426, 9.699], [2.385, 9.441, 10.344], [3.511, 11.108, 11.771], [6.038, 7.195, 2.641], [1.273, 13.346, 13.022], [13.485, 11.363, 12.844], [12.111, 1.663, 10.43], [11.994, 13.259, 7.703], [1.983, 5.75, 10.227], [7.483, 6.383, 8.197], [6.631, 5.707, 13.02], [8.474, 4.275, 4.203], [11.602, 12.969, 10.103], [1.287, 9.72, 0.209], [4.497, 10.415, 2.121], [9.14, 12.948, 10.639], [7.971, 12.176, 7.302], [7.281, 3.405, 6.255], [2.14, 12.941, 10.721], [0.996, 10.528, 7.031], [4.83, 8.845, 4.015], [0.499, 11.096, 10.306], [5.873, 5.458, 6.529], [5.108, 12.545, 3.222], [13.607, 3.586, 12.979], [3.176, 9.751, 7.981], [12.551, 12.473, 1.847], [10.038, 3.538, 12.508], [5.832, 1.845, 4.893], [6.535, 10.163, 5.253], [5.287, 5.569, 10.893], [12.861, 4.072, 1.541]], "Ge": [[13.203, 6.511, 7.894], [8.588, 5.302, 11.553], [10.674, 1.643, 7.112], [12.06, 5.047, 6.293], [7.676, 7.952, 12.985], [13.138, 1.219, 12.638], [12.298, 8.64, 5.33], [10.225, 12.346, 6.242], [2.217, 3.79, 13.709], [11.865, 2.004, 3.453], [7.196, 6.359, 4.645], [7.658, 1.139, 1.481], [2.373, 3.301, 9.955], [0.582, 6.175, 1.602]], "Se": [[11.886, 8.471, 7.701], [2.281, 6.176, 13.591], [9.894, 0.727, 4.943], [13.662, 0.35, 3.249]], "Te": [[6.756, 10.462, 12.846], [3.436, 2.491, 5.826], [10.442, 4.957, 0.963], [13.199, 2.816, 5.7], [3.732, 2.437, 12.102], [1.995, 5.641, 3.755], [2.065, 6.557, 7.647], [5.74, 7.843, 9.637], [4.422, 2.573, 8.481], [13.064, 5.636, 10.317], [1.985, 12.802, 6.155], [9.21, 11.756, 13.205], [9.77, 7.651, 11.48], [7.602, 11.804, 3.44], [7.763, 2.175, 12.711], [8.298, 8.259, 1.819], [0.626, 1.558, 9.032], [2.021, 11.209, 2.223], [8.51, 8.469, 5.506], [6.393, 3.378, 2.788], [5.2, 0.163, 0.95], [8.192, 0.851, 8.33], [4.256, 12.208, 7.711], [12.973, 8.385, 1.298], [11.349, 6.438, 4.216], [11.365, 10.911, 4.287], [11.14, 0.44, 0.45], [8.982, 10.692, 9.278], [2.659, 3.168, 2.509], [10.021, 4.294, 7.73], [5.679, 11.682, 10.481], [1.18, 8.716, 5.019]]}}, "run_times": ["a learned potential's quench at 0.5 K/ps in LAMMPS, 4 melts to a run, 4 runs (399 to 401 atoms): 7,154 to 7,305 s each on 4 vCPUs (AMD EPYC).", "a learned potential's quench of 6 small cells in LAMMPS (82 atoms): 255 s on 4 vCPUs (AMD EPYC).", "r²SCAN-D3 relaxation, 6 runs (82 atoms): 124 to 353 s each on 16 vCPUs (AMD EPYC, Intel Xeon).", "r²SCAN-D3 single point, 6 runs (82 atoms): 15 to 26 s each on 16 vCPUs (AMD EPYC, Intel Xeon).", "HSE06 single point, 6 runs (82 atoms): 31 to 50 s each on 16 vCPUs (AMD EPYC, Intel Xeon)."]}